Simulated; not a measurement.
{"property": "local vibrational modes of a defect", "host": "diamond", "formula": "C", "defect": "Mg on a site of C paired with an interstitial C", "symbol": "Mg_C–C_i", "charge": "-2", "space_group_of_the_host": "Fd-3m", "series": ["Local modes of an interstitial C paired with another defect, in diamond", "Local modes of Mg_C–C_i in diamond, by charge", "Local modes of Mg_C–C_i(-2) across hosts"], "method": "Every value is calculated by DFT, and not measured, in the plane-wave PAW program VASP 6.6.1, and is in the meta-GGA r²SCAN unless it's under another method's name. The cell has 96 sites, on the lattice of r²SCAN in our DFT code, with one mean-value k-point, a cutoff of 500 eV and the PAW files C_GW_new and Mg. Its charge has a uniform background, and its forces no correction for that. Each run began with a rough one in PBEsol, from neutral atoms, whose mismatch in charge can set off a BRMIX warning there. The form and spin that it starts from were the lowest at this charge in HSE06, in a search of many sites, shapes and spins in our DFT code, on an earlier build, in which this charge is stable for some Fermi levels. That leaves out states whose carrier spreads into the host's bands. Such a search misses a lower form in about 4% of cases. r²SCAN relaxed that start, and moved the light atom (C#1) by ±0.02 Å along three axes. The other force constants began as the perfect supercell's in r²SCAN, with guessed springs for new bonds. Those that a local mode needs were then calculated, by further moves along it, until at least 95% of it lay along calculated moves. That analysis is by our own code. To compare methods, the screened hybrid HSE06 and the GGAs PBEsol and RPBE were each set to relax the defect in that cell, and to move it there along the highest of those modes, up to three (only the highest of a degenerate set), allowing for a small change in their shape. All keep that one lattice. Each method's own would change its values. There is no dispersion term, spin–orbit coupling, temperature or zero-point expansion of the lattice.", "lab_check": "For modes of heavier atoms, r²SCAN passed a check against 45 measured lines in semiconductors, with none in an oxide. It found no mode for one. Its harmonic values of the rest were 2.0% off on average and 9% at worst, and its changes between defects in one host were 8% off, with the right sign in 269 of the 270 that were over 3%. HSE06 was about 2% off, and PBEsol and RPBE 3 to 4% too low. Over both H and heavier atoms, 45 isotope shifts were 4.6% off. Most of the measured lines were read in abstracts, reviews and tables, and no mode in a gap of the host's bands was among them.", "known_error": "In 95 defects in oxides, nitrides and other crystals with wide gaps, a cell of about twice this size changed local modes by 0.5% on average and 2.6% at most, but for one that relaxed otherwise. A 2×2×2 k-mesh changed those of about 120 defects by 0.2% on average and 3% at most. Harder PAW files at 950 eV changed 115 defects' modes by 0.5% on average and 7% at most. Moving every atom changed three defects' by at most 0.2%. A mode near a band's edge can count as local in one cell and not in another, and one can be missed if it's weakly localised, above all in a gap, or if it lies mostly on a displaced neighbour. Under 1,000 cm⁻¹ HSE06's values, which come from its forces, are now and then rough. ", "definitions": "A local mode here lies outside the perfect crystal's phonon bands (over 1% above their top, or in a gap and 2.5% clear of them), and has at least 30% of its kinetic energy on the light atoms and their neighbours. The defect's other atoms may have modes of their own, which are given apart, and only where they were calculated and lie over 2% above the bands. The point group is that of the atoms within about 3 Å of the defect, to 0.05 Å. Modes that it makes degenerate are given as one, at their mean, since the cell's shape and its k-points can split them, and can lower the point group too. Wavenumbers are harmonic unless they're called anharmonic, and are for each element's commonest isotope. Whether a mode shows in infrared absorption or Raman scattering isn't calculated. A light atom's force constants and own wavenumbers are with every other atom held, along its three principal axes, and aren't lines of a spectrum. Its quartiles are those of the wavenumbers among which its kinetic energy along that axis is shared once all atoms move. Inside the host's bands these are rough, since they rest mostly on the perfect crystal's force constants, and are no sharp lines. A small v is a vacancy.", "structure_in_r²SCAN": {"shape": "One Mg lies 0.38 Å from a 4-fold site of C, with 11 C at 1.88 to 2.59 Å. One C lies 0.70 Å from a 4-fold site of C, with 4 C at 1.33 to 1.51 Å. Those two atoms are 3.36 Å apart. Of the host's other atoms, these have drawn apart: C–C from 1.54 to 2.25 Å and C–C from 1.54 to 2.19 Å.", "point_group": "C1, but within 0.15 Å of Cs", "atoms_Å": {"C#1": "0.000 0.000 0.000", "C#2": "-1.043 1.045 -0.301", "C#3": "1.338 0.487 -0.642", "C#4": "-0.486 -1.347 -0.650", "C#5": "-0.420 0.425 1.492", "Mg#6": "1.137 -1.159 0.994", "C#7": "-1.294 1.370 0.962", "C#8": "0.573 1.353 -1.646", "C#9": "-2.190 0.333 -0.817", "C#10": "1.439 2.204 -2.444", "C#11": "-0.329 2.195 -0.824", "C#12": "-2.242 2.255 1.386"}, "largest_force_left_eV/Å": 0.007}, "electrons_in_r²SCAN": {"net_spin_μB": 0, "least_gap_within_one_spin_at_the_k_point_eV": 1.67, "energies_of_other_net_spins_above_it_unrelaxed_eV": {"2 μB": 1.63}}, "top_of_the_host's_phonon_bands_in_r²SCAN": "1349 cm⁻¹, from the force constants of a perfect cell of 216 sites.", "local_modes": [{"r²SCAN_wavenumber_cm⁻¹": 1633, "degeneracy": 1, "lies": "21% above the host's phonon bands", "motion": "It's mostly a motion of other atoms, with under a tenth of its kinetic energy on C#1.", "shares_of_its_kinetic_energy": {"C#7": 0.55, "C#2": 0.15, "C#5": 0.14, "C#12": 0.13}, "moves_for_a_longest_of_1": {"C#2": "-0.06 0.10 0.52", "C#5": "0.31 -0.34 0.22", "C#7": "-0.58 0.57 -0.59", "C#8": "0.05 0.01 -0.04", "C#9": "-0.05 0.02 0.01", "C#11": "-0.04 0.03 0.02", "C#12": "0.36 -0.32 -0.07"}, "isotopes_in_r²SCAN": [{"change": "¹³C in place of ¹²C at C#7", "wavenumber_cm⁻¹": 1598, "shift_cm⁻¹": -34.6}], "by_method_cm⁻¹": {"r²SCAN": 1633, "HSE06": 1646, "PBEsol": 1600, "RPBE": 1605}, "methods'_range_as_%_of_their_mean": 2.8}, {"r²SCAN_wavenumber_cm⁻¹": 1457, "degeneracy": 1, "lies": "8% above the host's phonon bands", "motion": "It's mostly a motion of other atoms, with under a tenth of its kinetic energy on C#1.", "shares_of_its_kinetic_energy": {"C#2": 0.3, "C#8": 0.17, "C#11": 0.17, "C#9": 0.15, "C#10": 0.12}, "moves_for_a_longest_of_1": {"C#1": "0.07 0.00 0.07", "C#2": "-0.74 -0.67 0.03", "C#3": "0.02 -0.08 0.06", "C#5": "-0.11 -0.08 -0.02", "C#7": "0.00 -0.02 0.05", "C#8": "0.50 0.15 -0.55", "C#9": "0.63 0.23 0.23", "C#10": "-0.44 -0.20 0.43", "C#11": "0.05 0.72 -0.18"}, "changes_of_bonds_with_those_moves": {"C#1–C#2": 0.11}, "by_method_cm⁻¹": {"r²SCAN": 1457, "HSE06": 1482, "PBEsol": 1442, "RPBE": 1448}, "methods'_range_as_%_of_their_mean": 2.7}], "modes_above_the_bands_on_the_defect's_other_atoms": [{"r²SCAN_wavenumber_cm⁻¹": 1909, "atom_with_the_largest_share": "C (63%), 2.1 Å from the nearest light atom, with C at 1.33 Å, C at 1.36 Å and C at 1.39 Å"}, {"r²SCAN_wavenumber_cm⁻¹": 1449, "atom_with_the_largest_share": "C (29%), 2.2 Å from the nearest light atom, with C at 1.46 Å, C at 1.48 Å, C at 1.54 Å and C at 1.59 Å"}, {"r²SCAN_wavenumber_cm⁻¹": 1420, "atom_with_the_largest_share": "C (19%), 2.2 Å from the nearest light atom, with C at 1.45 Å, C at 1.48 Å, C at 1.53 Å and C at 1.59 Å"}, {"r²SCAN_wavenumber_cm⁻¹": 1393, "atom_with_the_largest_share": "C (21%), 2.4 Å from the nearest light atom, with C at 1.45 Å, C at 1.48 Å, C at 1.48 Å and C at 1.59 Å"}], "light_atoms_in_r²SCAN": [{"atom": "C#1", "neighbours_Å": {"C#2": 1.506, "C#3": 1.562, "C#4": 1.573, "C#5": 1.607, "Mg#6": 1.903}, "principal_axes": [{"axis": "-0.59 0.60 -0.54", "force_constant_eV/Å²": 55.8, "own_wavenumber_cm⁻¹": 1125, "quartiles_cm⁻¹": [1110, 1230, 1260]}, {"axis": "0.76 0.64 -0.12", "force_constant_eV/Å²": 40.4, "own_wavenumber_cm⁻¹": 956, "quartiles_cm⁻¹": [730, 1010, 1110]}, {"axis": "-0.27 0.48 0.83", "force_constant_eV/Å²": 36.1, "own_wavenumber_cm⁻¹": 905, "quartiles_cm⁻¹": [750, 910, 1010]}]}], "bonds_by_method_Å": {"mean from C#1 to C#2 and C#3": {"r²SCAN": 1.534, "HSE06": 1.533, "PBEsol": 1.533, "RPBE": 1.534}}, "host_crystal": {"primitive_cell_Å": ["0.0000 1.7799 -1.7799", "-1.7799 -1.7799 0.0000", "0.0000 1.7799 1.7799"], "supercell_matrices": {"96 sites": [[2, 4, 4], [0, 4, 1], [-2, 0, 3]]}}, "run_times": ["r²SCAN relaxation, force constants and local modes, in VASP, in the small cell (97 atoms): 6,310 s on 16 vCPUs (Intel Xeon).", "HSE06 relaxation and displacements, in VASP, in the small cell (97 atoms): 1,642 s on 16 vCPUs (Intel Xeon).", "PBEsol relaxation and displacements, in VASP, in the small cell (97 atoms): 321 s on 16 vCPUs (AMD EPYC).", "RPBE relaxation and displacements, in VASP, in the small cell (97 atoms): 271 s on 16 vCPUs (Intel Xeon).", "r²SCAN single point at another spin, in VASP, in the small cell (97 atoms): 77 s on 16 vCPUs (AMD EPYC)."]}